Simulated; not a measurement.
{"series": "Ordered monolayers: R = phenyl; bare anatase TiO₂(101); 3.45 molecules per nm²", "what_changes": "the head", "about": "These values are gathered from the members' own records, and the series may have further members that aren't given here. A pair of members is compared in the methods that have both. The methods disagree on it if two put it in opposite orders, each by more than any stated margin, and it's otherwise too close to tell if one is within that margin. Signs are counted likewise. A percentage is null where the mean size is within the margin. Agreement between methods doesn't show that they're right.", "quantities": [{"quantity": "the energy of the equation, per molecule, in eV", "methods_and_checks": ["Plane-wave PAW DFT in VASP 6.6.1, at 0 K with no vibrations. rev-vdW-DF2 relaxed the structures, and r²SCAN+rVV10, optB88-vdW and BEEF-vdW are single points on those. These calculations missed our marks against measured monolayers, as their changes of work function are off by 69 to 87%, mostly too negative, and their energies are unchecked. A second, harder search of 55 random layers found a packing over 0.1 eV lower for 3 of them, by up to 0.3 eV (16%). It moved their changes of work function, which depend strongly on the packing, by about 0.14 eV (12%) on average, and by up to 1.6 eV."], "members": [{"member": "R–COOH → RCOO* + H*", "rev-vdW-DF2": -1.55, "r²SCAN+rVV10": -1.76, "optB88-vdW": -1.81, "BEEF-vdW": -1.12}, {"member": "R–NH₂ → RNH₂*", "rev-vdW-DF2": -1.35, "r²SCAN+rVV10": -1.48, "optB88-vdW": -1.58, "BEEF-vdW": -1.03}, {"member": "R–OH → RO* + H*", "rev-vdW-DF2": -1.27, "r²SCAN+rVV10": -1.43, "optB88-vdW": -1.48, "BEEF-vdW": -0.97}, {"member": "R–SH → RS* + H*", "rev-vdW-DF2": -0.96, "r²SCAN+rVV10": -1.11, "optB88-vdW": -1.17, "BEEF-vdW": -0.52}, {"member": "R–SO₃H → RSO₃* + H*", "rev-vdW-DF2": -1.92, "r²SCAN+rVV10": -2.14, "optB88-vdW": -2.21, "BEEF-vdW": -1.5}], "agreement": {"margin": 0.1, "all methods": {"on_each_member's_sign": {"agree": 5, "disagree": 0}, "on_each_pair's_order": {"agree": 8, "disagree": 0, "too_close_to_tell": 2}}, "r²SCAN+rVV10 against rev-vdW-DF2": {"on_each_member's_sign": {"agree": 5, "disagree": 0}, "on_each_pair's_order": {"agree": 9, "disagree": 0, "too_close_to_tell": 1}, "mean_difference": -0.174, "mean_absolute_difference_as_percent_of_the_mean_size": 12.3, "mean_absolute_difference_in_changes_between_members_as_percent_of_their_mean_size": 10.9}, "optB88-vdW against rev-vdW-DF2": {"on_each_member's_sign": {"agree": 5, "disagree": 0}, "on_each_pair's_order": {"agree": 9, "disagree": 0, "too_close_to_tell": 1}, "mean_difference": -0.24, "mean_absolute_difference_as_percent_of_the_mean_size": 17.0, "mean_absolute_difference_in_changes_between_members_as_percent_of_their_mean_size": 9.5}, "BEEF-vdW against rev-vdW-DF2": {"on_each_member's_sign": {"agree": 5, "disagree": 0}, "on_each_pair's_order": {"agree": 8, "disagree": 0, "too_close_to_tell": 2}, "mean_difference": 0.382, "mean_absolute_difference_as_percent_of_the_mean_size": 27.1, "mean_absolute_difference_in_changes_between_members_as_percent_of_their_mean_size": 17.7}}}, {"quantity": "the change of work function, in eV", "methods_and_checks": ["Plane-wave PAW DFT in VASP 6.6.1, at 0 K with no vibrations. rev-vdW-DF2 relaxed the structures, and r²SCAN+rVV10, optB88-vdW and BEEF-vdW are single points on those. These calculations missed our marks against measured monolayers, as their changes of work function are off by 69 to 87%, mostly too negative, and their energies are unchecked. A second, harder search of 55 random layers found a packing over 0.1 eV lower for 3 of them, by up to 0.3 eV (16%). It moved their changes of work function, which depend strongly on the packing, by about 0.14 eV (12%) on average, and by up to 1.6 eV."], "members": [{"member": "R–COOH → RCOO* + H*", "rev-vdW-DF2": -1.54, "r²SCAN+rVV10": -1.52, "optB88-vdW": -1.54, "BEEF-vdW": -1.46}, {"member": "R–NH₂ → RNH₂*", "rev-vdW-DF2": -1.76, "r²SCAN+rVV10": -1.78, "optB88-vdW": -1.77, "BEEF-vdW": -1.74}, {"member": "R–OH → RO* + H*", "rev-vdW-DF2": -1.16, "r²SCAN+rVV10": -1.08, "optB88-vdW": -1.17, "BEEF-vdW": -1.08}, {"member": "R–SH → RS* + H*", "rev-vdW-DF2": -0.5, "r²SCAN+rVV10": -0.38, "optB88-vdW": -0.51, "BEEF-vdW": -0.43}, {"member": "R–SO₃H → RSO₃* + H*", "rev-vdW-DF2": -1.16, "r²SCAN+rVV10": -1.12, "optB88-vdW": -1.16, "BEEF-vdW": -1.06}], "agreement": {"margin": 0.3, "all methods": {"on_each_member's_sign": {"agree": 5, "disagree": 0}, "on_each_pair's_order": {"agree": 8, "disagree": 0, "too_close_to_tell": 2}}, "r²SCAN+rVV10 against rev-vdW-DF2": {"on_each_member's_sign": {"agree": 5, "disagree": 0}, "on_each_pair's_order": {"agree": 8, "disagree": 0, "too_close_to_tell": 2}, "mean_difference": 0.048, "mean_absolute_difference_as_percent_of_the_mean_size": 4.6, "mean_absolute_difference_in_changes_between_members_as_percent_of_their_mean_size": 11.7}, "optB88-vdW against rev-vdW-DF2": {"on_each_member's_sign": {"agree": 5, "disagree": 0}, "on_each_pair's_order": {"agree": 8, "disagree": 0, "too_close_to_tell": 2}, "mean_difference": -0.006, "mean_absolute_difference_as_percent_of_the_mean_size": 0.5, "mean_absolute_difference_in_changes_between_members_as_percent_of_their_mean_size": 1.0}, "BEEF-vdW against rev-vdW-DF2": {"on_each_member's_sign": {"agree": 5, "disagree": 0}, "on_each_pair's_order": {"agree": 8, "disagree": 0, "too_close_to_tell": 2}, "mean_difference": 0.07, "mean_absolute_difference_as_percent_of_the_mean_size": 5.7, "mean_absolute_difference_in_changes_between_members_as_percent_of_their_mean_size": 5.9}}}]}